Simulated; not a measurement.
{"property": "energy of slip along a plane", "host": "InP", "host_structure": "wurtzite", "slip": "slip by 1/3[-1 2 -1 0] on (1 0 -1 0)", "series": ["The slip by 1/3[-1 2 -1 0] on (1 0 -1 0) in wurtzite crystals", "Slip in wurtzite InP"], "definition": "It's the generalised stacking-fault energy: the excess over the perfect crystal, for each unit of area, as the crystal above a plane slips on that below. Its highest value is the unstable fault energy, and isn't a dislocation's Peierls barrier. On the straight path the atoms and the cell relax only along the normal. Its second half mirrors its first. On the free path they also relax sideways, at right angles to the vector. No atom relaxes along the vector, and the plane keeps its smallest cell, so a lower route may exist. Where the plane has unlike gaps between its layers of atoms, the curve is for one of them, which the structure shows.", "method": "r²SCAN, with plane waves and PAW, in a leaning periodic cell of 24 atoms with no vacuum, and one slip plane in its 22 Å. The learned potential PET-MAD mapped 165 shifts, up to 1.5 Å to either side of the straight path. Its lowest route gave the free path's starts. The plane waves faded out smoothly about a cutoff of 360 eV, with Gaussian smearing of 0.05 eV, and energies are taken to zero width. It was relaxed on 7×4×1 (generalised) k-points, and its energy is on 11×7×1 (generalised). The DFT code's search for lower electronic states ran on each final structure, and included magnetic ones. HSE06, PBEsol and LDA repeated the highest points as single points on r²SCAN's structures, at 300, 300 and 300 eV. The structures were scaled by 0.995 for PBEsol and 0.986 for LDA, which brings the pure host to that functional's own volume. HSE06 took the coarser mesh, and its energies add r²SCAN's change from that to the finer one. There is no spin–orbit coupling, and no vibration or temperature. Neighbours are listed out to 3.12 Å, or to 1.22 times the nearest one's distance if that is more.", "known_errors": "The energy of slip hasn't been checked against measurements. Cells half as long again moved six curves' tops by 0.3% on average. A search on a wider grid, with about four times the points, found no lower unbroken path for any of 20 curves drawn at random.", "geometry_r2SCAN": {"vector_in_the_printed_cells_ang": [-4.169, 0.0, 0.0], "its_length_ang": 4.169, "gap_between_the_atomic_planes_ang": 2.407}, "straight_path": {"highest_energy_mJ_per_m2": {"r2SCAN": 1016, "HSE06": 1063, "PBEsol": 913, "LDA": 950}, "agreement": "The methods agree on the sign. They span 150, or 15% of their mean size.", "its_share_of_the_vector": 0.5, "steepest_slope_r2SCAN_GPa": 8.05, "curve_r2SCAN": {"share_of_the_vector": [0.062, 0.125, 0.188, 0.25, 0.312, 0.375, 0.438, 0.5], "energy_mJ_per_m2": [24.2, 96.8, 218, 384, 583, 788, 947, 1016], "restoring_stress_GPa": [1.86, 3.72, 5.54, 7.14, 8.02, 7.36, 4.46, 0.0], "expansion_along_the_normal_ang": [0.0, 0.0, 0.0, 0.0, 0.02, 0.06, 0.1, 0.12], "gap_on_the_mesh_eV": [1.72, 1.68, 1.58, 1.45, 1.28, 1.11, 1.05, 0.94], "shortest_distance_across_the_plane_ang": ["In–P 2.56", "P–In 2.58", "In–P 2.61", "P–In 2.66", "In–P 2.74", "P–In 2.86", "P–In 3.02", "P–In 3.20"]}, "at_the_highest_point_r2SCAN": {"on_the_coarser_mesh_mJ_per_m2": 1012, "nearest_inequivalent_atoms": [{"element": "In", "height_ang": -1.35, "neighbours_ang": "1 P at 2.573, 2 P at 2.579", "bader_charge_e": 1.0}, {"element": "P", "height_ang": -1.14, "neighbours_ang": "1 In at 2.573, 2 In at 2.638", "bader_charge_e": -1.02}, {"element": "P", "height_ang": 0.92, "neighbours_ang": "1 In at 2.573, 2 In at 2.638", "bader_charge_e": -1.02}, {"element": "In", "height_ang": 1.14, "neighbours_ang": "1 P at 2.573, 2 P at 2.579", "bader_charge_e": 1.0}, {"element": "In", "height_ang": 2.29, "neighbours_ang": "1 P at 2.566, 1 P at 2.576, 2 P at 2.638", "bader_charge_e": 0.96}, {"element": "P", "height_ang": 2.39, "neighbours_ang": "1 In at 2.558, 1 In at 2.566, 2 In at 2.579", "bader_charge_e": -0.93}], "cell_ang": [[4.169, 0.0, 0.0], [0.0, 6.845, 0.0], [-2.084, 0.0, 21.778]], "atoms_ang": ["In 0.000 6.837 1.169", "P 0.000 4.273 1.124", "In 2.084 3.414 2.325", "P 2.084 0.851 2.375", "In 2.084 6.837 4.790", "P 2.084 4.273 4.728", "In 0.000 3.414 5.923", "P 0.000 0.851 6.002", "In 0.000 6.837 8.431", "P 0.000 4.273 8.333", "In 2.084 3.414 9.586", "P 2.084 0.851 9.801", "In 0.000 6.837 12.077", "P 0.000 4.273 11.861", "In 2.084 3.414 13.231", "P 2.084 0.851 13.330", "In 2.084 6.837 15.739", "P 2.084 4.273 15.660", "In 0.000 3.414 16.872", "P 0.000 0.851 16.934", "In 0.000 6.837 19.338", "P 0.000 4.273 19.288", "In 2.084 3.414 20.493", "P 2.084 0.851 20.538"]}}, "free_path": {"highest_energy_mJ_per_m2": {"r2SCAN": 961, "HSE06": 993, "PBEsol": 882, "LDA": 928}, "agreement": "The methods agree on the sign. They span 111, or 12% of their mean size.", "its_share_of_the_vector": 0.5, "curve_r2SCAN": {"share_of_the_vector": [0.062, 0.125, 0.188, 0.25, 0.312, 0.375, 0.438, 0.5, 0.562, 0.625, 0.688, 0.75, 0.812, 0.875, 0.938], "energy_mJ_per_m2": [24.2, 96.6, 217, 381, 576, 771, 909, 961, 909, 771, 576, 381, 217, 96.6, 24.2], "restoring_stress_GPa": [1.85, 3.7, 5.5, 7.03, 7.77, 6.78, 3.5, 0.0, -3.5, -6.78, -7.77, -7.03, -5.5, -3.7, -1.85], "expansion_along_the_normal_ang": [0.0, 0.0, 0.0, 0.01, 0.04, 0.08, 0.14, 0.2, 0.14, 0.08, 0.04, 0.01, 0.0, 0.0, 0.0], "move_to_the_side_ang": [0.0, 0.0, 0.0, 0.0, 0.0, 0.0, 0.0, 0.01, 0.0, 0.0, 0.0, 0.0, 0.0, 0.0, 0.0], "gap_on_the_mesh_eV": [1.72, 1.68, 1.58, 1.45, 1.3, 1.16, 1.16, 1.11, 1.16, 1.16, 1.3, 1.45, 1.58, 1.68, 1.72], "shortest_distance_across_the_plane_ang": ["P–In 2.56", "P–In 2.58", "In–P 2.61", "P–In 2.66", "In–P 2.75", "In–P 2.90", "In–P 3.13", "In–P 3.40", "In–P 3.13", "In–P 2.90", "In–P 2.75", "P–In 2.66", "In–P 2.61", "P–In 2.58", "P–In 2.56"]}, "at_the_highest_point_r2SCAN": {"on_the_coarser_mesh_mJ_per_m2": 956, "nearest_inequivalent_atoms": [{"element": "In", "height_ang": -1.68, "neighbours_ang": "1 P at 2.523, 2 P at 2.571", "bader_charge_e": 0.97}, {"element": "P", "height_ang": -1.26, "neighbours_ang": "1 In at 2.523, 2 In at 2.594", "bader_charge_e": -0.97}, {"element": "P", "height_ang": 0.84, "neighbours_ang": "1 In at 2.523, 2 In at 2.595", "bader_charge_e": -0.97}, {"element": "In", "height_ang": 1.26, "neighbours_ang": "1 P at 2.523, 2 P at 2.570", "bader_charge_e": 0.97}, {"element": "In", "height_ang": 2.22, "neighbours_ang": "1 P at 2.576, 2 P at 2.595, 1 P at 2.604", "bader_charge_e": 0.96}, {"element": "P", "height_ang": 2.32, "neighbours_ang": "1 In at 2.563, 2 In at 2.570, 1 In at 2.604", "bader_charge_e": -0.94}], "cell_ang": [[4.169, 0.0, 0.0], [0.0, 6.845, 0.0], [-2.084, -0.01, 21.865]], "atoms_ang": ["In 0.000 6.867 1.127", "P 0.000 4.304 1.087", "In 2.084 3.441 2.287", "P 2.084 0.879 2.334", "In 2.084 6.872 4.750", "P 2.084 4.306 4.689", "In 0.000 3.447 5.885", "P 0.000 0.879 5.962", "In 0.000 6.901 8.404", "P 0.000 4.299 8.302", "In 2.084 3.234 9.365", "P 2.084 0.746 9.786", "In 0.000 6.647 12.311", "P 0.000 4.161 11.885", "In 2.084 3.470 13.268", "P 2.084 0.868 13.372", "In 2.084 6.862 15.789", "P 2.084 4.294 15.709", "In 0.000 3.442 16.922", "P 0.000 0.876 16.983", "In 0.000 6.855 19.385", "P 0.000 4.293 19.338", "In 2.084 3.435 20.545", "P 2.084 0.871 20.585"]}}, "perfect_crystal_r2SCAN": {"space_group": "P6_3mc (186)", "unstrained_cell_to_which_the_indices_refer": {"a_ang": 4.169, "b_ang": 4.169, "c_ang": 6.846, "alpha": 90.0, "beta": 90.0, "gamma": 120.0}, "bulk_modulus_at_fixed_shape_and_sites_GPa": 68, "unstrained_gap_eV": 1.1, "atoms": [{"element": "In", "neighbours_ang": "3 P at 2.556, 1 P at 2.564", "bader_charge_e": 0.98}, {"element": "P", "neighbours_ang": "3 In at 2.556, 1 In at 2.564", "bader_charge_e": -0.98}]}, "run_times": ["r²SCAN relaxation of the perfect crystal, in the DFT code (4 atoms): 10 s on 8 vCPUs (AMD EPYC).", "a search of paths of slip on the learned potential PET-MAD (16 atoms): 27 s on 16 vCPUs (Intel Xeon).", "r²SCAN single points of the perfect crystal, in the DFT code (24 atoms): 49 s on 8 vCPUs (AMD EPYC 9755).", "r²SCAN relaxations and single points along a slip, in the DFT code, 3 runs (24 atoms): 242 to 942 s each on 16 vCPUs (AMD EPYC, Intel Xeon).", "HSE06 single points on r²SCAN's structures, in the DFT code (24 atoms): 351 s on 16 vCPUs (Intel Xeon).", "PBEsol search for the perfect crystal's volume, in the DFT code (4 atoms): 5 s on 8 vCPUs (AMD EPYC).", "PBEsol single points on r²SCAN's structures, in the DFT code (24 atoms): 87 s on 16 vCPUs (AMD EPYC 9755).", "LDA search for the perfect crystal's volume, in the DFT code (4 atoms): 5 s on 8 vCPUs (AMD EPYC).", "LDA single points on r²SCAN's structures, in the DFT code (24 atoms): 69 s on 16 vCPUs (AMD EPYC 9755)."]}